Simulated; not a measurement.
{"property": "ideal tensile strength", "host": "GaAs", "host_structure": "zinc-blende", "load": "tension along [1 1 1]", "guest": "O on 1 of 8 As sites", "cell": "Ga8As7O", "series": ["The ideal strength of zinc-blende GaAs in tension along [1 1 1], with a guest on 1 of 8 As sites", "The ideal strength of zinc-blende GaAs in tension along [1 1 1], by its share of O on As sites"], "definition": "The crystal is stretched along [1 1 1], which is z, with its atoms and the other five stresses relaxed. The x axis is along [1 -1 0]. The guests form an ordered, neutral superlattice, whether or not so much would dissolve. Its planes of guests can set the peak, so a random solution's strength may be quite different. The ideal strength is the first peak of the true stress against the engineering strain, along a path that keeps the cell's periodicity and the symmetry that the load leaves. It is an upper bound for a crystal with no defects, and real ones usually fail far below it.", "method": "r²SCAN, PBEsol and RPBE each relaxed the crystal and followed its own path, in VASP 6.6.1 (a patched build), in a cell of 16 atoms with 216 k-points and Gaussian smearing of 0.1 eV. All values are from plane waves to 600 eV and the PAW datasets Ga_h, As_d and O_GW_new. Stresses were corrected for the basis's Pulay stress. An optimiser of ours relaxed whatever the load's symmetry leaves free, until what was left should change the stress by about 1% or 0.02 GPa, though a point, even the peak, can be some 6% high where the crystal is about to give way. The highest point was then nudged, within that symmetry, and relaxed again more tightly. A fall of under 2% or 0.1 GPa isn't counted as a peak. The peak is the highest calculated point, so its strain can be off by half a step, and its stress can be about 2% low. HSE06 is a single point at r²SCAN's peak, on 8 k-points. Its stress is the slope of its energy along that path, with r²SCAN's change to the finer mesh added, so it only estimates its own peak. The runs had no spin, and at the highest stress a start from parallel moments found no lower state. With no load, the cell was also relaxed from a shake, which found nothing over 0.015 eV lower. It was then relaxed with each unlike bond of the guest pulled open by 1 Å, and with two open, which led to a form that is 0.12 eV lower, and was kept. The pure host's path, on its own usual k-mesh, was tested near its highest stress, and further back if it was unstable there. The test took the phonons by finite displacements (Phonopy), at the 16 wavevectors of a supercell of 32 atoms with 54 k-points, and long waves in every direction from the elastic constants under that stress. It misses instabilities at other wavevectors, and any that has healed by that strain. Wavevectors are in the conventional cell's reciprocal vectors. Gaps are those on the k-mesh. There is no spin–orbit coupling, zero-point motion or temperature.", "known_errors": "Values of this sort haven't been checked against measurements. In a sample of cases, a finer k-mesh with less smearing moved most peaks by under 1%, but several metals' by up to 7%. Where a curve pauses, the mesh can also decide whether that pause counts as the first peak, and so change the value severalfold. Single points in a second code, our DFT code, on the same structures gave most peak stresses within 2%, and all over 1 GPa within 6%. Where PBEsol's peak was estimated in the same way as HSE06's, as a test, it missed that functional's own by 1% at the median, but by over 10% in a few cases. With free carriers the first slope is less certain than the peak. On the finer mesh with less smearing it rose by 6% with B in Si, though it didn't move with Si in AlN.", "doubts": ["Some of these results are doubtful; see the notes after them."], "peak_stress_GPa": {"r2SCAN": 10.2, "PBEsol": 9.93, "RPBE": 6.99, "HSE06": 9.96}, "agreement": "The methods span 3.21 GPa, or 35% of their mean size.", "strain_at_the_peak_percent": {"r2SCAN": 15.0, "PBEsol": 16.9, "RPBE": 13.2}, "how_the_path_ends": {"r2SCAN, PBEsol and RPBE": "The stress passes through a smooth peak."}, "earlier_instability": "Whether a distortion that the path forbids sets in earlier wasn't tested. In r²SCAN, in the pure host, no tested phonon or long wave is clearly unstable at a strain of 15.0%, where the stress is 100% of its highest.", "pure_host_peak_stress_on_the_same_k_points_GPa": {"r2SCAN": 13.1, "PBEsol": 12.9, "RPBE": 9.57}, "change_from_the_pure_host_percent": {"r2SCAN": -22.2, "PBEsol": -22.7, "RPBE": -26.9}, "agreement_on_the_change": "The methods agree on the sign. They span 4.7 percentage points, or 20% of their mean size.", "unstrained_crystal": {"space_group": "R3m (160)", "conventional_cell_to_which_the_indices_refer_as_a_mean_over_the_supercell": {"r2SCAN": {"a_ang": 5.603, "alpha": 89.07, "beta": 89.07, "gamma": 89.07}, "PBEsol": {"a_ang": 5.591, "alpha": 89.16, "beta": 89.16, "gamma": 89.16}, "RPBE": {"a_ang": 5.746, "alpha": 88.93, "beta": 88.93, "gamma": 88.93}}, "volume_that_the_guest_adds_good_to_about_1_r2SCAN_ang3": -12.8, "structure_r2SCAN": {"cell_ang": [[-3.93, -2.269, 6.574], [3.93, -2.269, 6.574], [0.0, 4.538, 6.574]], "atoms_ang": ["Ga 0.000 0.000 -0.396", "Ga 0.000 1.982 3.244", "As 0.000 2.198 5.724", "Ga 1.717 -0.991 3.244", "As 1.904 -1.099 5.724", "Ga 1.995 1.152 6.640", "As 1.993 1.151 9.073", "Ga -1.717 -0.991 3.244", "As -1.904 -1.099 5.724", "Ga -1.995 1.152 6.640", "As -1.993 1.151 9.073", "Ga 0.000 -2.303 6.640", "As 0.000 -2.301 9.073", "Ga 0.000 0.000 9.812", "As 0.000 0.000 12.285", "O 0.000 0.000 2.872"]}}, "path_r2SCAN": {"columns": ["strain_percent", "stress_GPa", "energy_meV_per_atom", "volume_change_percent", "strain_along_x_percent", "strain_along_y_percent", "the_Ga–As_bond_that_stretches_most_ang", "gap_eV"], "rows": ["0.0 | 0.0 | 0.0 | 0.0 | 0.0 | 0.0 | 2.474 | 0.0", "1.0 | 1.11 | 0.8 | 0.7 | -0.1 | -0.1 | 2.49 | 0.0", "2.5 | 2.65 | 4.5 | 1.8 | -0.3 | -0.3 | 2.517 | 0.0", "5.0 | 5.03 | 17.6 | 3.8 | -0.6 | -0.6 | 2.571 | 0.0", "7.5 | 7.05 | 38.1 | 5.8 | -0.8 | -0.8 | 2.634 | 0.0", "10.0 | 8.62 | 64.6 | 7.8 | -1.0 | -1.0 | 2.71 | 0.0", "12.5 | 9.72 | 95.4 | 9.9 | -1.2 | -1.2 | 2.799 | 0.0", "15.0 | 10.2 | 128.9 | 12.1 | -1.3 | -1.3 | 2.97 | 0.0", "16.2 | 10.2 | 146.0 | 13.2 | -1.3 | -1.3 | 3.097 | 0.0", "16.6 | 10.1 | 150.3 | 13.6 | -1.3 | -1.3 | 3.169 | 0.0", "16.9 | 9.98 | 154.5 | 13.9 | -1.3 | -1.3 | 3.219 | 0.0", "17.5 | 9.75 | 162.7 | 14.5 | -1.3 | -1.3 | 3.343 | 0.0"]}, "path_PBEsol_strain_percent_and_stress_GPa": "0.0 -0.01; 1.0 0.97; 2.5 2.36; 5.0 4.51; 7.5 6.43; 10.0 7.87; 12.5 9.04; 15.0 9.86; 16.2 9.91; 16.9 9.93; 17.5 9.91; 18.1 9.66; 18.8 9.48; 20.0 9.33", "path_RPBE_strain_percent_and_stress_GPa": "0.0 -0.03; 1.0 0.83; 2.5 1.99; 5.0 3.77; 7.5 5.2; 10.0 6.27; 12.5 6.93; 13.2 6.99; 15.0 6.82", "at_the_highest_stress_r2SCAN": {"space_group": "R3m (160)", "stresses_xx_yy_zz_yz_xz_xy_GPa_tension_positive": [0.01, 0.01, 10.2, 0.0, 0.0, 0.0], "bonds_in_the_cell_with_their_lengths_unstrained_and_here_ang": ["1 Ga–As: 2.47 to 2.97", "3 Ga–As: 2.43 to 2.73", "3 Ga–As: 2.49 to 2.70", "6 Ga–As: 2.52 to 2.58", "6 Ga–As: 2.43 to 2.48", "3 Ga–As: 2.42 to 2.43", "3 Ga–As: 2.42 to 2.42", "3 Ga–As: 2.38 to 2.37", "3 Ga–O: 2.02 to 1.99"], "structure": {"cell_ang": [[-3.88, -2.24, 7.56], [3.88, -2.24, 7.56], [0.0, 4.481, 7.56]], "atoms_ang": ["Ga 0.000 0.000 -0.690", "Ga 0.000 1.975 3.849", "As 0.000 2.135 6.548", "Ga 1.710 -0.987 3.849", "As 1.849 -1.068 6.548", "Ga 1.992 1.150 7.643", "As 1.983 1.145 10.372", "Ga -1.710 -0.987 3.849", "As -1.849 -1.068 6.548", "Ga -1.992 1.150 7.643", "As -1.983 1.145 10.372", "Ga 0.000 -2.300 7.643", "As 0.000 -2.289 10.372", "Ga 0.000 0.000 11.153", "As 0.000 0.000 14.123", "O 0.000 0.000 3.586"]}}, "gaps_there_on_HSE06's_mesh_eV": {"HSE06": 0.0, "r2SCAN": 0.0}, "notes_on_the_results": {"doubts": ["HSE06's estimate is rough, since on its coarser k-mesh the same estimate of r²SCAN's own stress is 8% off.", "The guest's cell distorts with no load, and only one of that distortion's orientations to the load was followed."]}, "run_times": ["r²SCAN relaxation of the crystal, in VASP, 2 runs (2 atoms): 92 to 220 s each on 16 vCPUs (AMD EPYC).", "r²SCAN relaxations of the crystal with its guest, in VASP, 2 runs (16 atoms): 1,600 to 3,011 s each on 32 vCPUs (Intel Xeon).", "r²SCAN relaxation of the crystal, in VASP, 2 runs (16 atoms): 7,296 to 23,453 s each on 32 vCPUs (AMD EPYC).", "r²SCAN relaxations along the path, in VASP, 9 runs (16 atoms): 1,283 to 3,070 s each on 32 vCPUs (AMD EPYC, Intel Xeon).", "r²SCAN relaxations along the path, in VASP, 3 runs (2 atoms): 482 to 1,261 s each on 16 vCPUs (AMD EPYC).", "r²SCAN phonons and stiffness of the unstrained crystal, in VASP (32 atoms): 3,883 s on 32 vCPUs (AMD EPYC).", "r²SCAN phonons and stiffness of the strained crystal, in VASP (32 atoms): 9,867 s on 32 vCPUs (AMD EPYC).", "r²SCAN single point at the peak, and a trial of moments, in VASP (16 atoms): 1,675 s on 32 vCPUs (AMD EPYC).", "HSE06 single point at the peak, in VASP (16 atoms): 1,316 s on 32 vCPUs (AMD EPYC).", "r²SCAN single point at the peak, in VASP (16 atoms): 125 s on 32 vCPUs (AMD EPYC).", "PBEsol relaxation of the crystal, in VASP (16 atoms): 591 s on 32 vCPUs (AMD EPYC).", "PBEsol relaxations along the path, in VASP, 3 runs (16 atoms): 559 to 1,282 s each on 32 vCPUs (AMD EPYC).", "PBEsol relaxation of the crystal, in VASP (2 atoms): 13 s on 16 vCPUs (AMD EPYC).", "PBEsol relaxations along the path, in VASP (2 atoms): 256 s on 16 vCPUs (AMD EPYC).", "RPBE relaxation of the crystal, in VASP (16 atoms): 556 s on 32 vCPUs (AMD EPYC).", "RPBE relaxations along the path, in VASP, 2 runs (16 atoms): 1,246 to 1,641 s each on 32 vCPUs (AMD EPYC).", "RPBE relaxation of the crystal, in VASP (2 atoms): 30 s on 16 vCPUs (AMD EPYC).", "RPBE relaxations along the path, in VASP (2 atoms): 300 s on 16 vCPUs (AMD EPYC)."]}